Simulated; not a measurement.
{"material": "Pm-3m YPd₃(110) on Pnma LaLuO₃(100)", "family": "metals on semiconductors and insulators", "design": {"substrate": "LaLuO3", "film": "YPd3", "fit": 1}, "method": "One abrupt interface between two stoichiometric slabs in vacuum, at 0 K, with the film strained to the substrate. Indices are on the axes of each space group's standard setting. Each crystal was relaxed beforehand in r²SCAN+rVV10 in VASP. The learned potential PET-MAD ranked its faces and endings, and with D3 chose the arrangement, and but for magnetic metals and some other magnets set the film's thinning and inner displacements and each slab's far face, which DFT holds as they are. r²SCAN+rVV10 in our DFT code (PAW, 480 eV, dipole correction) relaxed up to 6 Å on each side of the interface, and the same atoms of each slab alone, for up to three pairs of endings. The values are those of the pair with the highest work of separation less the cost of its two cuts, which is the potential's less what the bare slabs gain in DFT. That pair's bare film is then compared, by its shape, with a table, made once beforehand, of the substrates that this library's calculations relaxed for the same cut of its face. Here the most like of them lies clearly above the lowest in a cell that tiles this one, of those with no more paired anions. So the film is also started from that lowest slab, strained to fit, and relaxed and run in the same way as the search's. It ends 0.12 J/m² lower, so the work of separation, the film's bare levels and the dipole are that film's. Band edges are those of the unstrained bulk crystals in HSE06, plus any spin–orbit shift, lined up by the atoms' potentials in each slab's middle, and followed to the interface along any field there. The spin–orbit shifts of LaLuO₃ are from r²SCAN in VASP.", "check_against_measurements": {"summary": "The barriers were compared with published measurements on 249 pairs, whatever face was measured and with a pair's two barriers related by its measured gap, and were 0.45 eV off for electrons and 0.53 for holes (root mean square), with the largest misses on wide gaps. Their differences between two substrates under one metal beat predicting none, though for electrons only narrowly without the gaps of over 5 eV, but those between two metals on one substrate didn't: they were 0.44 eV off against 0.38, though 70% of those measured at 0.2 eV or more had the right sign. The works were compared with those of 62 pairs, mostly from liquid drops on ceramics or glass and then raised by 28% (the median by which the solid metals' calculated surface energies exceed their liquids' measured surface tensions), and were 0.76 J/m² too high on average, most of all on nitrides, SiC and diamond, and their differences were worse than predicting none (1.04 against 0.54 J/m²). The dipole is unchecked. Where two metals' barriers were calculated to differ by 0.65 eV or more, the measured difference was typically a third of that, so a ranking of metals is the calculation's, and may not hold in real contacts. The 25 electron barriers that were calculated at 0.6 eV or less, with 1.5 eV or more for holes, were 0.5 eV too low on average. About a fifth of the library was added after this comparison: most of its magnets, ordered alloys and semimetals, every crystal of over 24 atoms, and those with Pr, Nd or a noble gas. Eleven electron barriers with those metals, seven of them Cr's, were then 0.77 eV off, or 0.43 without Cr on BN, which was 2.2 eV too low. Three more were stopped unfinished.", "properties": {"electron barrier": {"bar": "missed, with an error in a change of substrate of 0.63 eV, against a bar of 0.40 and 1.31 for predicting no change", "least_change_taken_as_resolved": "0.65 eV"}, "hole barrier": {"bar": "missed, with an error in a change of substrate of 0.80 eV, against a bar of 0.40 and 1.71 for predicting no change", "least_change_taken_as_resolved": "0.8 eV"}}, "failed": {"a barrier's change between two metals on one substrate": "an error of 0.44 eV, against a bar of 0.40 and 0.38 for predicting no change", "work of separation": "an error in a change of 1.04 J/m², against a bar of 0.45 and 0.54 for predicting no change"}}, "known_limit": "Against measurements of liquid metals on crystals with a gap, this method's works of separation did worse than predicting no change. They are those of ideal, clean faces, and can be many times the measured ones, above all on diamond, SiC and nitrides. Where our DFT code holds a lanthanide's 4f shell in the core, it uses pslibrary's PAW files with an added f projector. That projector was set by agreement with VASP, so a repeat in VASP isn't wholly independent.", "warnings": ["The 4f electrons of Lu are held in the core, as for a trivalent atom, by pslibrary's PAW files with an added f projector that was set by agreement with VASP.", "Nothing tests how far the two crystals would react in time, or whether this interface could be grown. Other faces, endings or oxygen contents can give very different values."], "caution": "Some of these results are doubtful; see the notes after them.", "substrate": {"formula": "LaLuO3", "space_group": "Pnma", "lattice_lengths_A": [5.956, 8.295, 5.778], "face": "(100)", "cells_in_the_ending": 1, "outer_planes_before_relaxing": "O₂, LaLu₂O at 1.0 Å, LaO at 1.5 Å, O₂ at 2.3 Å", "on_the_relaxed_bare_face": "each element's outermost atom lies at a depth of 0.0 Å for O, 0.7 Å for La and 0.9 Å for Lu", "hse06_gap_eV": 6.49, "r2scan_rvv10_gap_without_spin_orbit_coupling_eV": 5.11, "spin_orbit_coupling_included": true, "bare_ionisation_energy_eV": 6.59, "bare_electron_affinity_eV": 0.1}, "film": {"formula": "YPd3", "space_group": "Pm-3m", "lattice_lengths_A": [4.083, 4.083, 4.083], "face": "(110)", "cells_in_the_ending": 1, "outer_planes_before_relaxing": "Pd, YPd at 1.4 Å, Pd₂ at 2.9 Å (the cut goes through a plane of Pd₂, and leaves it partly filled, with Pd)", "on_the_relaxed_bare_face": "each element's outermost atom lies at a depth of 0.0 Å for Pd and 1.3 Å for Y", "note": "The lattice lengths are the unstrained crystal's, and the bare levels the strained film's.", "bare_work_function_eV": 4.09}, "fit": "2 cells of YPd₃(110) on 1 of LaLuO₃(100), with [1-10] along [001], in 47.9 Å² and 102 atoms; the film is strained by +1.6% and +0.1% in the plane and −0.6% along its normal", "values": {"electron_barrier_eV": 3.12, "hole_barrier_eV": 3.37, "work_of_separation_J_per_m2": 2.1, "shortest_distance_across_A": 2.16, "interface_dipole_eV": 0.87}, "standard_errors": {}, "definitions": {"electron_barrier_eV": "The substrate's conduction edge less the Fermi level.", "hole_barrier_eV": "The Fermi level less the substrate's valence edge.", "work_of_separation_J_per_m2": "The energy to part the interface into two relaxed slabs, with the film still strained.", "shortest_distance_across_A": "The shortest distance between an atom of the substrate and one of the film.", "interface_dipole_eV": "How far joining raises the film's levels against the substrate's, from where a common vacuum level puts them."}, "search": ["the learned potential PET-MAD, with D3's dispersion, relaxed 32 placings of 3 pairs of endings, and has a work of separation of 2.24 J/m² for this one, against its own bare slabs", "LaLuO₃ ends, before relaxing and in one cell of its face, in O₂, LaLu₂O at 1.0 Å, LaO at 1.5 Å, O₂ at 2.3 Å", "YPd₃ ends, before relaxing and in one cell of its face, in Pd, YPd at 1.4 Å, Pd₂ at 2.9 Å (the cut goes through a plane of Pd₂, and leaves it partly filled, with Pd)"], "other_endings": ["with YPd₃ ending in YPd, Pd₂ at 1.4 Å, YPd at 2.9 Å, the search's own cells rank 0.36 J/m² behind in the same DFT, and that pair was taken no further", "with YPd₃ ending in Pd₂, YPd at 1.4 Å, Pd₂ at 2.9 Å, the search's own cells rank 0.45 J/m² behind in the same DFT, and that pair was taken no further"], "bonding": "shortest distance across 2.16 Å (Y–O, the film's atom first); contacts within 1.17 times their covalent radii and 0.7 Å of both atoms' shortest: Y–O 4.2 per nm² at 2.16 Å, Pd–O 2.1 per nm² at 2.19 Å, Pd–La 2.1 per nm² at 2.83 Å, Pd–Lu 8.3 per nm² at 3.07–3.35 Å", "structure": {"cell_A": [[5.778, 0.0, 0.0], [0.0, 8.295, 0.0], [0.0, 0.0, 44.8]], "symbols": "O O La O Lu Lu O La O O O O La O Lu Lu O La O O O O La O Lu Lu O La O O O O La O Lu Lu O La O O O O La O Lu Lu O La O O O O La O Lu Lu O La O O O O La O Lu Lu O La O O Pd Y Pd Pd Pd Y Pd Pd Pd Y Pd Pd Pd Y Pd Pd Pd Y Pd Pd Pd Y Pd Pd Pd Y Pd Pd Pd Y Pd Pd", "substrate_atoms": 70, "positions_from_the_learned_potential_A": [[3.69, 4.01, 6.55], [3.69, 0.13, 6.55], [2.97, 6.22, 7.2], [0.62, 2.07, 7.1], [5.63, 0.1, 7.45], [5.63, 4.05, 7.45], [5.24, 6.22, 7.61], [2.86, 2.08, 7.56], [1.67, 4.7, 8.59], [1.67, 7.74, 8.59], [4.71, 3.67, 9.28], [4.71, 0.48, 9.28], [0.13, 6.22, 10.04], [2.21, 2.07, 10.06], [2.87, 0.0, 10.36], [2.87, 4.14, 10.36], [3.55, 6.22, 10.61], [5.71, 2.07, 10.72], [1.13, 4.66, 11.56], [1.13, 7.78, 11.56], [4.02, 3.64, 12.19], [4.02, 0.51, 12.19], [2.81, 6.22, 13.08], [0.67, 2.07, 13.09], [0.0, 0.0, 13.37], [0.0, 4.15, 13.37], [5.1, 6.22, 13.65], [2.97, 2.07, 13.66], [1.76, 4.66, 14.54], [1.76, 7.78, 14.54], [4.65, 3.64, 15.17], [4.65, 0.51, 15.17], [0.08, 6.22, 16.06], [2.22, 2.07, 16.06], [2.89, 0.0, 16.35], [2.89, 4.15, 16.35], [3.56, 6.22, 16.63], [5.7, 2.07, 16.63], [1.13, 4.66, 17.52], [1.13, 7.78, 17.52], [4.02, 3.64, 18.15], [4.02, 0.51, 18.15], [2.81, 6.22, 19.03], [0.67, 2.07, 19.04], [0.0, 0.0, 19.32], [0.0, 4.15, 19.32], [5.1, 6.22, 19.61], [2.97, 2.07, 19.61], [1.76, 4.66, 20.5], [1.76, 7.78, 20.5], [4.62, 3.61, 21.08], [4.62, 0.53, 21.08], [0.08, 6.22, 22.08], [2.24, 2.07, 22.12], [2.9, 8.28, 22.28], [2.9, 4.16, 22.28], [3.55, 6.22, 22.54], [5.67, 2.08, 22.6], [1.15, 4.64, 23.52], [1.16, 7.8, 23.52], [4.14, 3.66, 24.01], [4.14, 0.47, 24.02], [2.81, 6.22, 24.93], [0.55, 2.07, 24.96], [0.04, 8.28, 25.38], [0.04, 4.16, 25.38], [5.16, 6.22, 25.26], [2.86, 2.07, 25.22], [2.06, 4.31, 26.23], [2.05, 8.12, 26.23], [1.57, 2.08, 38.25], [5.57, 0.0, 37.17], [2.7, 0.0, 36.94], [4.1, 2.08, 35.69], [1.16, 2.08, 35.6], [2.63, 0.0, 34.18], [5.5, 0.0, 34.25], [1.19, 2.07, 32.79], [4.08, 2.07, 32.79], [5.52, 0.01, 31.42], [2.62, 8.29, 31.31], [4.04, 2.08, 29.95], [1.24, 2.08, 29.89], [2.68, 8.23, 28.29], [5.61, 0.02, 28.69], [4.68, 2.08, 27.34], [1.57, 6.22, 38.25], [5.57, 4.15, 37.17], [2.7, 4.15, 36.94], [4.1, 6.22, 35.69], [1.16, 6.22, 35.6], [2.63, 4.15, 34.18], [5.5, 4.15, 34.25], [1.19, 6.22, 32.79], [4.08, 6.22, 32.79], [5.52, 4.14, 31.42], [2.62, 4.15, 31.31], [4.07, 6.22, 29.95], [1.22, 6.22, 29.9], [2.68, 4.21, 28.29], [5.61, 4.13, 28.69], [4.75, 6.22, 27.37]], "relaxed_positions_A": [[3.69, 4.01, 6.55], [3.69, 0.13, 6.55], [2.97, 6.22, 7.2], [0.62, 2.07, 7.1], [5.63, 0.1, 7.45], [5.63, 4.05, 7.45], [5.24, 6.22, 7.61], [2.86, 2.08, 7.56], [1.67, 4.7, 8.59], [1.67, 7.74, 8.59], [4.71, 3.67, 9.28], [4.71, 0.48, 9.28], [0.13, 6.22, 10.04], [2.21, 2.07, 10.06], [2.87, 0.0, 10.36], [2.87, 4.14, 10.36], [3.55, 6.22, 10.61], [5.71, 2.07, 10.72], [1.13, 4.66, 11.56], [1.13, 7.78, 11.56], [4.02, 3.64, 12.19], [4.02, 0.51, 12.19], [2.81, 6.22, 13.08], [0.67, 2.07, 13.09], [0.0, 0.0, 13.37], [0.0, 4.15, 13.37], [5.1, 6.22, 13.65], [2.97, 2.07, 13.66], [1.76, 4.66, 14.54], [1.76, 7.78, 14.54], [4.65, 3.64, 15.17], [4.65, 0.51, 15.17], [0.08, 6.22, 16.06], [2.22, 2.07, 16.06], [2.89, 0.0, 16.35], [2.89, 4.15, 16.35], [3.56, 6.22, 16.63], [5.7, 2.07, 16.63], [1.13, 4.66, 17.52], [1.13, 7.78, 17.52], [4.02, 3.64, 18.15], [4.02, 0.51, 18.15], [2.81, 6.22, 19.03], [0.67, 2.07, 19.04], [0.0, 0.0, 19.32], [0.0, 4.15, 19.32], [5.1, 6.22, 19.61], [2.97, 2.07, 19.61], [1.76, 4.66, 20.5], [1.76, 7.78, 20.5], [4.63, 3.62, 21.09], [4.63, 0.53, 21.09], [0.07, 6.22, 22.09], [2.26, 2.07, 22.14], [2.91, 8.29, 22.26], [2.91, 4.16, 22.26], [3.54, 6.22, 22.52], [5.68, 2.07, 22.6], [1.17, 4.61, 23.5], [1.17, 7.83, 23.5], [4.13, 3.69, 24.02], [4.13, 0.46, 24.02], [2.85, 6.22, 24.93], [0.51, 2.07, 25.0], [0.06, 8.26, 25.33], [0.06, 4.18, 25.33], [5.22, 6.22, 25.19], [2.85, 2.07, 25.22], [2.04, 4.32, 26.22], [2.04, 8.12, 26.22], [1.58, 2.08, 38.22], [5.57, 0.0, 37.13], [2.71, 0.0, 36.91], [4.11, 2.08, 35.66], [1.17, 2.08, 35.57], [2.64, 0.0, 34.15], [5.51, 0.0, 34.22], [1.2, 2.07, 32.76], [4.09, 2.07, 32.76], [5.52, 0.01, 31.41], [2.62, 8.3, 31.28], [4.02, 2.07, 29.87], [1.22, 2.07, 29.84], [2.63, 8.22, 28.29], [5.59, -0.01, 28.67], [4.78, 2.07, 27.29], [1.58, 6.22, 38.22], [5.57, 4.15, 37.13], [2.71, 4.15, 36.91], [4.11, 6.22, 35.66], [1.17, 6.22, 35.57], [2.64, 4.15, 34.15], [5.51, 4.15, 34.22], [1.2, 6.22, 32.76], [4.09, 6.22, 32.76], [5.52, 4.14, 31.41], [2.62, 4.14, 31.28], [4.04, 6.22, 29.91], [1.21, 6.22, 29.89], [2.63, 4.22, 28.29], [5.59, 4.15, 28.67], [4.73, 6.22, 27.33]], "largest_force_eV_per_A": 0.029}, "notes_on_the_results": {"warnings": ["Alone, the slab of YPd₃ has rearranged, moving an atom of Pd by 2.9 Å. Its bare levels are that slab's, and the work is measured against it.", "The joined cell is the search's own, and wasn't started again from the lower bare film, so it may not be the lowest. A lower one would have a higher work, and could have another line-up and dipole.", "The comparison with measurements had each search's own bare slabs and joined cell, so it doesn't test a work that is found this way.", "The comparison with measurements had no search of the whole zone, and took every spin–orbit shift from r²SCAN, so it doesn't test how the edges of LaLuO₃ are found here."]}, "run_times": ["structure search with the learned potential PET-MAD and D3 (102 atoms): 146 s on 16 vCPUs (Intel Xeon).", "r²SCAN+rVV10 potentials and edges of a bulk crystal in our DFT code (20 atoms): 13 s on 16 vCPUs (AMD EPYC).", "HSE06 band edges of a bulk crystal in our DFT code (20 atoms): 108 s on 60 vCPUs (AMD EPYC).", "r²SCAN+rVV10 relaxation of a slab in our DFT code, 4 runs (70 to 102 atoms): 190 to 1,806 s each on 16 vCPUs (AMD EPYC).", "r²SCAN+rVV10 single point of a slab in our DFT code, 4 runs (70 to 102 atoms): 173 to 1,337 s each on 16 vCPUs (AMD EPYC).", "r²SCAN+rVV10 relaxation of a slab in our DFT code, 3 runs (32 atoms): 25 to 70 s each on 16 vCPUs (AMD EPYC).", "r²SCAN+rVV10 single point of a slab in our DFT code, 3 runs (32 atoms): 27 to 42 s each on 16 vCPUs (AMD EPYC, Intel Xeon).", "r²SCAN+rVV10 relaxation of the film that starts from the table's slab in our DFT code (32 atoms): 177 s on 16 vCPUs (Intel Xeon).", "r²SCAN+rVV10 single point of the film that starts from the table's slab in our DFT code (32 atoms): 41 s on 16 vCPUs (Intel Xeon).", "HSE06 band edges of LaLuO₃, at listed points and over the zone, in our DFT code (20 atoms): 20 s on 16 vCPUs (AMD EPYC)."]}